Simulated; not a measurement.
{"series": "Pt clusters on hydroxylated monoclinic HfO₂(-111), with 2.3 terminal OH and 2.3 bridging OH per nm²", "what_changes": "the number of atoms", "about": "These values are gathered from the members' own records, and the series may have further members that aren't given here. A pair of members is compared in the methods that have both. The methods disagree on it if two put it in opposite orders, each by more than any stated margin, and it's otherwise too close to tell if one is within that margin. Signs are counted likewise. A percentage is null where the mean size is within the margin. Agreement between methods doesn't show that they're right.", "quantities": [{"quantity": "heaped less flat, for the whole cluster (positive if flat is lower), in eV", "methods_and_checks": ["Slab DFT in our DFT code, on the lowest flat and heaped clusters that a search with learned potentials and DFT found. Each semilocal method relaxed those, and any hybrid's or VASP's values are single points. A positive binding is a gain. One that breaks or much stretches a bond of the slab counts as reacted, and is used only where no other was found, or where most clusters react. A cluster is heaped if an atom sits on top of others, or stands over 1.2 Å above one and clearly further from the slab, so an upright one counts. Any other is called flat, and can be tilted, puckered or even three-dimensional. Either may be a saddle. This method missed our own marks against measurements. In r²SCAN+rVV10, dimers' binding on metals had a median error of 47% (0.09 eV; always guessing the measured median gives 34%), too strong in 6 of 14, with the right sign in 10 of 11 changes over 0.1 eV. Lone atoms' binding, nearly all on metals, had a median error of 26% (0.53 eV; always guessing the measured median gives 15%), too strong in 21 of 26, with the right sign in 48 of 62 changes over 0.1 eV. Whether the flat cluster of six is the lower gave the observed wetting in 50 of 59 pairs, and wrongly said 'wets' in 9 and 'does not wet' in 0, while guessing that metals alone are wetted gets 50. No nitride, silica or passivated face was among these. The search can miss a form's lowest cluster, and the slab, its mesh or a sheet's cell can be too small. A search of twice the effort from another seed, on 25 random pairs whose surface mostly stays intact, ended over 0.1 eV lower for 8 of 129 structures and as much higher for 1 (by at most 1.2 eV, or 11% of that one's binding against free atoms). It found 6 forms that the first hadn't, and missed 3. With a denser mesh (and a metal one layer thicker) or a wider sheet, the binding per atom of 12 clusters of four against free atoms moved by at most 0.09 eV (2%). Heaped less flat moved by at most 0.11 eV (10% of its mean size), but for one case whose new search missed the lowest heap, by 2.0 eV."], "members": [{"member": "2 atoms", "note": "Its own record lists doubts.", "r²SCAN+rVV10": 0.7, "PBEsol": 0.72, "rev-vdW-DF2": 0.58, "HSE06+D3(BJ)": 0.72}, {"member": "3 atoms", "note": "Its own record lists doubts.", "r²SCAN+rVV10": -0.16, "PBEsol": -0.12, "rev-vdW-DF2": -0.28}, {"member": "4 atoms", "note": "Its own record lists doubts.", "r²SCAN+rVV10": -0.67, "PBEsol": -0.64, "rev-vdW-DF2": -0.64, "HSE06+D3(BJ)": -0.73}, {"member": "5 atoms", "note": "Its flat form's atoms differ in height by 1.1 Å, so that form isn't a level layer. Its own record lists doubts.", "r²SCAN+rVV10": -0.07, "rev-vdW-DF2": 0.0}, {"member": "6 atoms", "note": "Its flat form's atoms differ in height by 1.1 Å, so that form isn't a level layer. Its own record lists doubts.", "r²SCAN+rVV10": -0.69, "rev-vdW-DF2": -0.62, "HSE06+D3(BJ)": -0.79}], "agreement": {"margin": 0.05, "all methods": {"on_each_member's_sign": {"agree": 4, "disagree": 0, "too_close_to_tell": 1}, "on_each_pair's_order": {"agree": 9, "disagree": 0, "too_close_to_tell": 1}}, "rev-vdW-DF2 against r²SCAN+rVV10": {"on_each_member's_sign": {"agree": 4, "disagree": 0, "too_close_to_tell": 1}, "on_each_pair's_order": {"agree": 9, "disagree": 0, "too_close_to_tell": 1}, "mean_difference": -0.014, "mean_absolute_difference_as_percent_of_the_mean_size": 17.9, "mean_absolute_difference_in_changes_between_members_as_percent_of_their_mean_size": 16.9}, "PBEsol against r²SCAN+rVV10": {"on_each_member's_sign": {"agree": 3, "disagree": 0}, "on_each_pair's_order": {"agree": 3, "disagree": 0}, "mean_difference": 0.03, "mean_absolute_difference_as_percent_of_the_mean_size": 5.9, "mean_absolute_difference_in_changes_between_members_as_percent_of_their_mean_size": 1.5}, "HSE06+D3(BJ) against r²SCAN+rVV10": {"on_each_member's_sign": {"agree": 3, "disagree": 0}, "on_each_pair's_order": {"agree": 2, "disagree": 0, "too_close_to_tell": 1}, "mean_difference": -0.0467, "mean_absolute_difference_as_percent_of_the_mean_size": 8.7, "mean_absolute_difference_in_changes_between_members_as_percent_of_their_mean_size": 8.6}}}, {"quantity": "binding of the last atom, against a lone adatom, in eV", "methods_and_checks": ["Slab DFT in our DFT code, on the lowest flat and heaped clusters that a search with learned potentials and DFT found. Each semilocal method relaxed those, and any hybrid's or VASP's values are single points. A positive binding is a gain. One that breaks or much stretches a bond of the slab counts as reacted, and is used only where no other was found, or where most clusters react. A cluster is heaped if an atom sits on top of others, or stands over 1.2 Å above one and clearly further from the slab, so an upright one counts. Any other is called flat, and can be tilted, puckered or even three-dimensional. Either may be a saddle. This method missed our own marks against measurements. In r²SCAN+rVV10, dimers' binding on metals had a median error of 47% (0.09 eV; always guessing the measured median gives 34%), too strong in 6 of 14, with the right sign in 10 of 11 changes over 0.1 eV. Lone atoms' binding, nearly all on metals, had a median error of 26% (0.53 eV; always guessing the measured median gives 15%), too strong in 21 of 26, with the right sign in 48 of 62 changes over 0.1 eV. Whether the flat cluster of six is the lower gave the observed wetting in 50 of 59 pairs, and wrongly said 'wets' in 9 and 'does not wet' in 0, while guessing that metals alone are wetted gets 50. No nitride, silica or passivated face was among these. The search can miss a form's lowest cluster, and the slab, its mesh or a sheet's cell can be too small. A search of twice the effort from another seed, on 25 random pairs whose surface mostly stays intact, ended over 0.1 eV lower for 8 of 129 structures and as much higher for 1 (by at most 1.2 eV, or 11% of that one's binding against free atoms). It found 6 forms that the first hadn't, and missed 3. With a denser mesh (and a metal one layer thicker) or a wider sheet, the binding per atom of 12 clusters of four against free atoms moved by at most 0.09 eV (2%). Heaped less flat moved by at most 0.11 eV (10% of its mean size), but for one case whose new search missed the lowest heap, by 2.0 eV."], "members": [{"member": "2 atoms", "note": "Its own record lists doubts.", "r²SCAN+rVV10": -0.67, "PBEsol": -0.95, "rev-vdW-DF2": -0.77, "HSE06+D3(BJ)": -0.81}, {"member": "3 atoms", "note": "Its own record lists doubts.", "r²SCAN+rVV10": 1.27, "PBEsol": 1.34, "rev-vdW-DF2": 1.39}, {"member": "4 atoms", "note": "Its own record lists doubts.", "r²SCAN+rVV10": 1.07, "PBEsol": 1.02, "rev-vdW-DF2": 0.95}, {"member": "5 atoms", "note": "Its flat form's atoms differ in height by 1.1 Å, so that form isn't a level layer. Its own record lists doubts.", "r²SCAN+rVV10": 0.56, "rev-vdW-DF2": 0.62}, {"member": "6 atoms", "note": "Its flat form's atoms differ in height by 1.1 Å, so that form isn't a level layer. Its own record lists doubts.", "r²SCAN+rVV10": 0.75, "rev-vdW-DF2": 0.68}], "agreement": {"margin": 0.05, "all methods": {"on_each_member's_sign": {"agree": 5, "disagree": 0}, "on_each_pair's_order": {"agree": 10, "disagree": 0}}, "rev-vdW-DF2 against r²SCAN+rVV10": {"on_each_member's_sign": {"agree": 5, "disagree": 0}, "on_each_pair's_order": {"agree": 10, "disagree": 0}, "mean_difference": -0.022, "mean_absolute_difference_as_percent_of_the_mean_size": 10.9, "mean_absolute_difference_in_changes_between_members_as_percent_of_their_mean_size": 14.6}, "PBEsol against r²SCAN+rVV10": {"on_each_member's_sign": {"agree": 3, "disagree": 0}, "on_each_pair's_order": {"agree": 3, "disagree": 0}, "mean_difference": -0.0867, "mean_absolute_difference_as_percent_of_the_mean_size": 13.3, "mean_absolute_difference_in_changes_between_members_as_percent_of_their_mean_size": 18.0}}}, {"quantity": "energy per atom over the bulk metal, in eV", "methods_and_checks": ["Slab DFT in our DFT code, on the lowest flat and heaped clusters that a search with learned potentials and DFT found. Each semilocal method relaxed those, and any hybrid's or VASP's values are single points. A positive binding is a gain. One that breaks or much stretches a bond of the slab counts as reacted, and is used only where no other was found, or where most clusters react. A cluster is heaped if an atom sits on top of others, or stands over 1.2 Å above one and clearly further from the slab, so an upright one counts. Any other is called flat, and can be tilted, puckered or even three-dimensional. Either may be a saddle. This method missed our own marks against measurements. In r²SCAN+rVV10, dimers' binding on metals had a median error of 47% (0.09 eV; always guessing the measured median gives 34%), too strong in 6 of 14, with the right sign in 10 of 11 changes over 0.1 eV. Lone atoms' binding, nearly all on metals, had a median error of 26% (0.53 eV; always guessing the measured median gives 15%), too strong in 21 of 26, with the right sign in 48 of 62 changes over 0.1 eV. Whether the flat cluster of six is the lower gave the observed wetting in 50 of 59 pairs, and wrongly said 'wets' in 9 and 'does not wet' in 0, while guessing that metals alone are wetted gets 50. No nitride, silica or passivated face was among these. The search can miss a form's lowest cluster, and the slab, its mesh or a sheet's cell can be too small. A search of twice the effort from another seed, on 25 random pairs whose surface mostly stays intact, ended over 0.1 eV lower for 8 of 129 structures and as much higher for 1 (by at most 1.2 eV, or 11% of that one's binding against free atoms). It found 6 forms that the first hadn't, and missed 3. With a denser mesh (and a metal one layer thicker) or a wider sheet, the binding per atom of 12 clusters of four against free atoms moved by at most 0.09 eV (2%). Heaped less flat moved by at most 0.11 eV (10% of its mean size), but for one case whose new search missed the lowest heap, by 2.0 eV."], "members": [{"member": "2 atoms", "note": "Its own record lists doubts.", "r²SCAN+rVV10": 2.56, "PBEsol": 2.73, "rev-vdW-DF2": 2.54}, {"member": "3 atoms", "note": "Its own record lists doubts.", "r²SCAN+rVV10": 2.03, "PBEsol": 2.13, "rev-vdW-DF2": 1.94}, {"member": "4 atoms", "note": "Its own record lists doubts.", "r²SCAN+rVV10": 1.81, "PBEsol": 1.9, "rev-vdW-DF2": 1.76}, {"member": "5 atoms", "note": "Its flat form's atoms differ in height by 1.1 Å, so that form isn't a level layer. Its own record lists doubts.", "r²SCAN+rVV10": 1.78, "rev-vdW-DF2": 1.71}, {"member": "6 atoms", "note": "Its flat form's atoms differ in height by 1.1 Å, so that form isn't a level layer. Its own record lists doubts.", "r²SCAN+rVV10": 1.73, "rev-vdW-DF2": 1.67}], "agreement": {"margin": 0.04, "all methods": {"on_each_member's_sign": {"agree": 5, "disagree": 0}, "on_each_pair's_order": {"agree": 8, "disagree": 0, "too_close_to_tell": 2}}, "rev-vdW-DF2 against r²SCAN+rVV10": {"on_each_member's_sign": {"agree": 5, "disagree": 0}, "on_each_pair's_order": {"agree": 8, "disagree": 0, "too_close_to_tell": 2}, "mean_difference": -0.058, "mean_absolute_difference_as_percent_of_the_mean_size": 2.9, "mean_absolute_difference_in_changes_between_members_as_percent_of_their_mean_size": 8.4}, "PBEsol against r²SCAN+rVV10": {"on_each_member's_sign": {"agree": 3, "disagree": 0}, "on_each_pair's_order": {"agree": 3, "disagree": 0}, "mean_difference": 0.12, "mean_absolute_difference_as_percent_of_the_mean_size": 5.6, "mean_absolute_difference_in_changes_between_members_as_percent_of_their_mean_size": 10.7}}}]}